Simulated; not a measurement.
{"formula": "Ag9BS6", "space_group": "P1", "property": "elastic stiffness", "method": {"name": "r²SCAN, from the stresses under strains of about 1% with the atoms relaxed, at 0 K", "program": "dft", "known_error": "In our tests of r²SCAN on semiconductors and insulators without moments, the bulk modulus was typically 6% from the measured one (167 crystals), and the shear modulus 4%, mostly too high (57)."}, "notes": ["The constants are the independent ones, in Voigt's notation, with x along a and y in the plane of a and b.", "The first three moduli are a polycrystal's, as Hill's means of Reuss's and Voigt's bounds, and they give the sound speeds and the Debye temperature. The hydrostatic bulk modulus is a single crystal's, in the limit of zero pressure. The minimum conductivity is Cahill's estimate of what vibrations alone would carry in the same solid fully disordered, at high temperature, and isn't the crystal's.", "An elastically stable crystal can still have unstable vibrations.", "The remaining notes are on the crystal's structure and ground state.", "r²SCAN puts Cu's and Ag's filled d levels too high, so such a compound's gap is typically 0.6 to 1.1 eV too narrow, and can close."], "values": {"bulk_modulus_GPa": 57.0, "shear_modulus_GPa": 14.5, "young_modulus_GPa": 40.1, "poisson_ratio": 0.38, "elastically_stable": true, "elastic_constants_GPa": {"C11": 74.7, "C12": 47.2, "C13": 44.5, "C22": 86.5, "C23": 48.5, "C33": 75.9, "C44": 14.1, "C55": 10.2, "C66": 17.7, "C14": 1.3, "C15": -0.6, "C16": 3.6, "C24": -1.6, "C25": 1.0, "C26": 4.6, "C34": 0.3, "C35": 0.3, "C36": 1.7, "C45": -0.1, "C46": 0.5, "C56": -0.4}, "density_g_per_cm3": 6.51, "hydrostatic_bulk_modulus_GPa": 56.4, "bulk_modulus_bounds_GPa": [56.4, 57.5], "shear_modulus_bounds_GPa": [14.1, 14.9], "universal_anisotropy_index": 0.27, "bulk_over_shear_modulus": 3.93, "young_moduli_along_x_y_z_GPa": [41.9, 47.4, 42.0], "linear_compressibilities_along_x_y_z_per_TPa": [7.01, 4.33, 6.37], "longitudinal_sound_speed_km_per_s": 3.42, "transverse_sound_speed_km_per_s": 1.49, "mean_sound_speed_km_per_s": 1.69, "debye_temperature_K": 189, "minimum_lattice_thermal_conductivity_W_per_m_K": 0.51}, "structure": {"cell": {"a": 7.466, "b": 7.469, "c": 7.486, "alpha": 90.58, "beta": 119.22, "gamma": 119.44}, "sites": [["Ag", "1a", 0, 0, 0], ["Ag", "1a", 0.0145, 0.2612, 0.3816], ["Ag", "1a", 0.3261, 0.1055, 0.4981], ["Ag", "1a", 0.339, 0.3267, 0.8968], ["Ag", "1a", 0.4026, 0.7879, 0.3891], ["Ag", "1a", 0.5687, 0.5844, 0.6983], ["Ag", "1a", 0.7537, 0.389, 0.4617], ["Ag", "1a", 0.8292, 0.8147, 0.4182], ["Ag", "1a", 0.8626, 0.3636, 0.8887], ["B", "1a", 0.3856, 0.8637, 0.9057], ["S", "1a", 0.1652, 0.7628, 1.0017], ["S", "1a", 0.186, 0.7625, 0.5896], ["S", "1a", 0.3651, 0.3875, 0.3179], ["S", "1a", 0.5949, 0.7522, 1.0084], ["S", "1a", 0.6025, 0.1794, 0.0273], ["S", "1a", 0.8698, 0.1226, 0.6392]], "relaxed_in": "r²SCAN", "starting_structure": "a guess, made by putting other elements into another crystal's structure, and relaxing or resizing it with learned potentials"}, "ground_state": {"method": "r²SCAN", "program": "dft", "energy_above_hull_meV_per_atom": 0, "magnetic_order": "none"}, "run_times": {"this_property": ["r²SCAN relaxation in a fixed cell for the elastic constants, 13 runs (16 atoms, 6×6×6 k-mesh): from 79 s (3 steps) to 2.4 min (5 steps) on 16 vCPUs, summing to 22 min.", "r²SCAN single point for the elastic constants (16 atoms, 6×6×6 k-mesh): 26 s on 16 vCPUs (AMD EPYC).", "Together these used 5.9 vCPU-hours."]}}